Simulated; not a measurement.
{"series": "Paramagnetic defects on a site of Ti in rutile TiO₂, at the charge +2", "what_changes": "what is there (a small v is a vacancy)", "about": "These values are gathered from the members' own records, and the series may have further members that aren't given here. A pair of members is compared in the methods that have both. The methods disagree on it if two put it in opposite orders, each by more than any stated margin, and it's otherwise too close to tell if one is within that margin. Signs are counted likewise. A percentage is null where the mean size is within the margin. Agreement between methods doesn't show that they're right.", "quantities": [{"quantity": "the principal hyperfine coupling of ¹⁷O, for the shell and along the axis where it's largest in HSE06, in MHz", "methods_and_checks": ["These are calculated by DFT in VASP, in HSE06, a dielectric-dependent PBE0, r²SCAN and PBEsol, all at HSE06's static structure, with no spin–orbit coupling. Even in the hybrids, a small isotropic part can be off by tens of per cent or more for that reason, as each record's tests on radicals show. Each cell has one k-point. For the same spin density a coupling goes as 1/S. Against measured couplings, HSE06's median error in size was 7% for nuclei other than transition-metal guests' own, which passed our check, and 39% for those, which missed it: d³ and d⁵ ions were too small, and the d⁷ and d⁸ ions of Co, Ni and Cu too large."], "members": [{"member": "Co_Ti, S = 3/2", "note": "perhaps not the lowest state", "HSE06": -101.0, "DD-PBE0": -85.5, "r²SCAN": -92.6, "PBEsol": -53.8}, {"member": "Cu_Ti, S = 5/2", "note": "the PAW file's error in its metal's a is large; perhaps not the lowest state", "HSE06": -66.7, "DD-PBE0": -60.2, "r²SCAN": -72.5, "PBEsol": -43.0}, {"member": "Fe_Ti, S = 2", "HSE06": -77.9, "DD-PBE0": -67.9, "r²SCAN": -74.6, "PBEsol": -41.1}, {"member": "Ir_Ti, S = 3/2", "note": "the PAW file's error in its metal's a is large", "HSE06": -22.0, "DD-PBE0": -19.2, "r²SCAN": -24.3, "PBEsol": -15.2}, {"member": "Ni_Ti, S = 1", "note": "another state is close; the PAW file's error in its metal's a is large; perhaps not the lowest state", "HSE06": -159.0, "DD-PBE0": -143.0, "r²SCAN": -167.0, "PBEsol": -93.4}, {"member": "Os_Ti, S = 1", "note": "the PAW file's error in its metal's a is large", "HSE06": -17.7, "DD-PBE0": -16.8, "r²SCAN": -20.0, "PBEsol": -15.2}, {"member": "Pd_Ti, S = 1", "note": "perhaps not the lowest state", "HSE06": -151.0, "DD-PBE0": -128.0, "r²SCAN": -139.0, "PBEsol": -81.2}, {"member": "Pt_Ti, S = 1", "note": "another state is close; the PAW file's error in its metal's a is large", "HSE06": -120.0, "DD-PBE0": -94.8, "r²SCAN": -101.0, "PBEsol": -66.7}, {"member": "Re_Ti, S = 1/2", "HSE06": -21.2, "r²SCAN": -25.1, "PBEsol": -17.6}, {"member": "Rh_Ti, S = 3/2", "note": "another state is close", "HSE06": -59.1, "DD-PBE0": -44.9, "PBEsol": -31.9}, {"member": "Ru_Ti, S = 1", "HSE06": -26.9, "DD-PBE0": -24.2, "r²SCAN": -27.1, "PBEsol": -20.0}, {"member": "Tc_Ti, S = 1/2", "HSE06": -22.2, "DD-PBE0": -21.5, "r²SCAN": -25.6, "PBEsol": -19.6}]}, {"quantity": "the principal hyperfine coupling of ⁴⁷Ti, for the shell and along the axis where it's largest in HSE06, in MHz", "methods_and_checks": ["These are calculated by DFT in VASP, in HSE06, a dielectric-dependent PBE0, r²SCAN and PBEsol, all at HSE06's static structure, with no spin–orbit coupling. Even in the hybrids, a small isotropic part can be off by tens of per cent or more for that reason, as each record's tests on radicals show. Each cell has one k-point. For the same spin density a coupling goes as 1/S. Against measured couplings, HSE06's median error in size was 7% for nuclei other than transition-metal guests' own, which passed our check, and 39% for those, which missed it: d³ and d⁵ ions were too small, and the d⁷ and d⁸ ions of Co, Ni and Cu too large."], "members": [{"member": "Co_Ti, S = 3/2", "note": "perhaps not the lowest state", "HSE06": 2.02, "DD-PBE0": 1.65, "r²SCAN": 2.27, "PBEsol": 1.18}, {"member": "Cu_Ti, S = 5/2", "note": "the PAW file's error in its metal's a is large; perhaps not the lowest state", "HSE06": 1.64, "DD-PBE0": 1.5, "r²SCAN": 2.15, "PBEsol": 1.31}, {"member": "Fe_Ti, S = 2", "HSE06": -2.77, "DD-PBE0": -3.06, "r²SCAN": -3.21, "PBEsol": -3.62}, {"member": "Ir_Ti, S = 3/2", "note": "the PAW file's error in its metal's a is large", "HSE06": -4.9, "DD-PBE0": -5.1, "r²SCAN": -5.32, "PBEsol": -5.24}, {"member": "Ni_Ti, S = 1", "note": "another state is close; the PAW file's error in its metal's a is large; perhaps not the lowest state", "HSE06": 2.94, "DD-PBE0": 2.6, "r²SCAN": 3.7, "PBEsol": 2.02}, {"member": "Os_Ti, S = 1", "note": "the PAW file's error in its metal's a is large", "HSE06": -7.08, "DD-PBE0": -7.32, "r²SCAN": -7.82, "PBEsol": -7.68}, {"member": "Pd_Ti, S = 1", "note": "perhaps not the lowest state", "HSE06": 3.1, "DD-PBE0": 2.58, "r²SCAN": 3.57, "PBEsol": 1.83}, {"member": "Pt_Ti, S = 1", "note": "another state is close; the PAW file's error in its metal's a is large", "HSE06": 1.37, "DD-PBE0": 1.18, "r²SCAN": 1.78, "PBEsol": 1.12}, {"member": "Re_Ti, S = 1/2", "HSE06": -13.5, "r²SCAN": -14.4, "PBEsol": -13.9}, {"member": "Rh_Ti, S = 3/2", "note": "another state is close", "HSE06": -3.3, "DD-PBE0": -3.41, "r²SCAN": -3.45, "PBEsol": -3.42}, {"member": "Ru_Ti, S = 1", "HSE06": -6.63, "DD-PBE0": -6.89, "r²SCAN": -7.38, "PBEsol": -7.2}, {"member": "Tc_Ti, S = 1/2", "HSE06": -13.2, "DD-PBE0": -13.6, "r²SCAN": -14.5, "PBEsol": -14.3}], "agreement": {"margin": 1.0, "all methods": {"on_each_member's_sign": {"agree": 12, "disagree": 0}, "on_each_pair's_order": {"agree": 53, "disagree": 0, "too_close_to_tell": 13}}, "r²SCAN against HSE06": {"on_each_member's_sign": {"agree": 12, "disagree": 0}, "on_each_pair's_order": {"agree": 58, "disagree": 0, "too_close_to_tell": 8}, "mean_difference": -0.192, "mean_absolute_difference_as_percent_of_the_mean_size": 11.4, "mean_absolute_difference_in_changes_between_members_as_percent_of_their_mean_size": 11.5}, "PBEsol against HSE06": {"on_each_member's_sign": {"agree": 12, "disagree": 0}, "on_each_pair's_order": {"agree": 53, "disagree": 0, "too_close_to_tell": 13}, "mean_difference": -0.633, "mean_absolute_difference_as_percent_of_the_mean_size": 12.2, "mean_absolute_difference_in_changes_between_members_as_percent_of_their_mean_size": 6.3}, "DD-PBE0 against HSE06": {"on_each_member's_sign": {"agree": 11, "disagree": 0}, "on_each_pair's_order": {"agree": 47, "disagree": 0, "too_close_to_tell": 8}, "mean_difference": -0.278, "mean_absolute_difference_as_percent_of_the_mean_size": 6.3, "mean_absolute_difference_in_changes_between_members_as_percent_of_their_mean_size": 2.4}}}]}